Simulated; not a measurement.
{"material": "Fm-3m YSb(100) on P4/nmm SnO(001)", "family": "metals on semiconductors and insulators", "design": {"substrate": "SnO", "film": "YSb", "fit": 1}, "method": "One abrupt interface between two stoichiometric slabs in vacuum, at 0 K, with the film strained to the substrate. Indices are on the axes of each space group's standard setting. Each crystal was relaxed beforehand in r²SCAN+rVV10 in VASP. The learned potential PET-MAD ranked its faces and endings, and with D3 chose the arrangement, and but for magnetic metals and some other magnets set the film's thinning and inner displacements and each slab's far face, which DFT holds as they are. r²SCAN+rVV10 in our DFT code (PAW, 480 eV, dipole correction) relaxed up to 6 Å on each side of the interface, and the same atoms of each slab alone, for up to three pairs of endings. The values are those of the pair with the highest work of separation less the cost of its two cuts, which is the potential's less what the bare slabs gain in DFT. Band edges are those of the unstrained bulk crystals in HSE06, plus any spin–orbit shift from r²SCAN in VASP, lined up by the atoms' potentials in each slab's middle, and followed to the interface along any field there.", "check_against_measurements": {"summary": "The barriers were compared with published measurements on 249 pairs, whatever face was measured and with a pair's two barriers related by its measured gap, and were 0.45 eV off for electrons and 0.53 for holes (root mean square), with the largest misses on wide gaps. Their differences between two substrates under one metal beat predicting none, though for electrons only narrowly without the gaps of over 5 eV, but those between two metals on one substrate didn't: they were 0.44 eV off against 0.38, though 70% of those measured at 0.2 eV or more had the right sign. The works were compared with those of 62 pairs, mostly from liquid drops on ceramics or glass and then raised by 28% (the median by which the solid metals' calculated surface energies exceed their liquids' measured surface tensions), and were 0.76 J/m² too high on average, most of all on nitrides, SiC and diamond, and their differences were worse than predicting none (1.04 against 0.54 J/m²). The dipole is unchecked. Where two metals' barriers were calculated to differ by 0.65 eV or more, the measured difference was typically a third of that, so a ranking of metals is the calculation's, and may not hold in real contacts. The 25 electron barriers that were calculated at 0.6 eV or less, with 1.5 eV or more for holes, were 0.5 eV too low on average. About a fifth of the library was added after this comparison: most of its magnets, ordered alloys and semimetals, every crystal of over 24 atoms, and those with Pr, Nd or a noble gas. Eleven electron barriers with those metals, seven of them Cr's, were then 0.77 eV off, or 0.43 without Cr on BN, which was 2.2 eV too low. Three more were stopped unfinished.", "properties": {"electron barrier": {"bar": "missed, with an error in a change of substrate of 0.63 eV, against a bar of 0.40 and 1.31 for predicting no change", "least_change_taken_as_resolved": "0.65 eV"}, "hole barrier": {"bar": "missed, with an error in a change of substrate of 0.80 eV, against a bar of 0.40 and 1.71 for predicting no change", "least_change_taken_as_resolved": "0.8 eV"}}, "failed": {"a barrier's change between two metals on one substrate": "an error of 0.44 eV, against a bar of 0.40 and 0.38 for predicting no change", "work of separation": "an error in a change of 1.04 J/m², against a bar of 0.45 and 0.54 for predicting no change"}}, "known_limit": "Against measurements of liquid metals on crystals with a gap, this method's works of separation did worse than predicting no change. They are those of ideal, clean faces, and can be many times the measured ones, above all on diamond, SiC and nitrides.", "warnings": ["Nothing tests how far the two crystals would react in time, or whether this interface could be grown. Other faces, endings or oxygen contents can give very different values."], "caution": "Some of these results are doubtful; see the notes after them.", "substrate": {"formula": "SnO", "space_group": "P4/nmm", "lattice_lengths_A": [3.797, 3.797, 4.771], "face": "(001)", "cells_in_the_ending": 1, "outer_planes_before_relaxing": "Sn, O₂ at 1.2 Å, Sn at 2.3 Å", "on_the_relaxed_bare_face": "each element's outermost atom lies at a depth of 0.0 Å for Sn and 1.2 Å for O", "hse06_gap_eV": 0.24, "r2scan_rvv10_gap_without_spin_orbit_coupling_eV": -0.01, "spin_orbit_coupling_included": true, "bare_ionisation_energy_eV": 4.37, "bare_electron_affinity_eV": 4.12}, "film": {"formula": "YSb", "space_group": "Fm-3m", "lattice_lengths_A": [6.192, 6.192, 6.192], "face": "(100)", "cells_in_the_ending": 1, "outer_planes_before_relaxing": "YSb, YSb at 3.1 Å", "on_the_relaxed_bare_face": "each element's outermost atom lies at a depth of 0.0 Å for Sb and 0.3 Å for Y", "note": "The lattice lengths are the unstrained crystal's, and the bare levels the strained film's.", "bare_work_function_eV": 4.08}, "fit": "4 cells of YSb(100) on 5 of SnO(001), with [01-1] along [120], in 72.1 Å² and 132 atoms; the film is strained by −3.0% and −3.0% in the plane and +0.7% along its normal", "values": {"electron_barrier_eV": -0.15, "hole_barrier_eV": 0.39, "work_of_separation_J_per_m2": 0.33, "shortest_distance_across_A": 3.25, "interface_dipole_eV": 0.1}, "standard_errors": {"electron_barrier_eV": 0.2, "hole_barrier_eV": 0.2, "interface_dipole_eV": 0.2}, "definitions": {"electron_barrier_eV": "The substrate's conduction edge less the Fermi level.", "hole_barrier_eV": "The Fermi level less the substrate's valence edge.", "work_of_separation_J_per_m2": "The energy to part the interface into two relaxed slabs, with the film still strained.", "shortest_distance_across_A": "The shortest distance between an atom of the substrate and one of the film.", "interface_dipole_eV": "How far joining raises the film's levels against the substrate's, from where a common vacuum level puts them.", "standard_errors": "Rough allowances for tied endings, a field in a slab, charge in r²SCAN's bands or a semimetal's gap on the k-mesh. They aren't statistical, and leave out the method's own error."}, "search": ["the learned potential PET-MAD, with D3's dispersion, relaxed 32 placings, and has a work of separation of 0.41 J/m² for this one", "SnO ends, before relaxing and in one cell of its face, in Sn, O₂ at 1.2 Å, Sn at 2.3 Å", "YSb ends, before relaxing and in one cell of its face, in YSb, YSb at 3.1 Å"], "other_endings": [], "bonding": "shortest distance across 3.25 Å (Y–Sn, the film's atom first); contacts within 1.17 times their covalent radii and 0.7 Å of both atoms' shortest: Y–Sn 6.9 per nm² at 3.25–3.64 Å", "structure": {"cell_A": [[3.797, 7.594, 0.0], [-7.594, 3.797, 0.0], [0.0, 0.0, 48.0]], "symbols": "Sn O O Sn Sn O O Sn Sn O O Sn Sn O O Sn Sn O O Sn Sn O O Sn Sn O O Sn Sn O O Sn Sn O O Sn Sn O O Sn Sn O O Sn Sn O O Sn Sn O O Sn Sn O O Sn Sn O O Sn Sn O O Sn Sn O O Sn Sn O O Sn Sn O O Sn Sn O O Sn Sn O O Sn Sn O O Sn Sn O O Sn Sn O O Sn Sn O O Sn Y Sb Y Sb Y Sb Y Sb Y Sb Y Sb Y Sb Y Sb Y Sb Y Sb Y Sb Y Sb Y Sb Y Sb Y Sb Y Sb", "substrate_atoms": 100, "positions_from_the_learned_potential_A": [[-3.8, 5.7, 6.83], [-3.8, 3.8, 8.0], [-1.9, 5.7, 8.0], [-1.9, 3.8, 9.15], [-3.8, 5.7, 11.74], [-3.8, 3.8, 12.89], [-1.9, 5.7, 12.89], [-1.9, 3.8, 14.04], [-3.8, 5.7, 16.51], [-3.8, 3.8, 17.66], [-1.9, 5.7, 17.66], [-1.9, 3.8, 18.81], [-3.8, 5.7, 21.28], [-3.8, 3.8, 22.43], [-1.9, 5.7, 22.43], [-1.9, 3.8, 23.58], [-3.81, 5.82, 26.31], [-3.79, 3.79, 27.12], [-2.07, 5.73, 27.61], [-2.12, 3.78, 28.6], [-3.8, 9.5, 6.83], [-3.8, 7.6, 8.0], [-1.9, 9.5, 8.0], [-1.9, 7.6, 9.15], [-3.8, 9.49, 11.74], [-3.8, 7.59, 12.89], [-1.9, 9.49, 12.89], [-1.9, 7.59, 14.04], [-3.8, 9.49, 16.51], [-3.8, 7.59, 17.66], [-1.9, 9.49, 17.66], [-1.9, 7.59, 18.81], [-3.8, 9.49, 21.28], [-3.8, 7.59, 22.43], [-1.9, 9.49, 22.43], [-1.9, 7.59, 23.58], [-3.66, 9.51, 26.31], [-3.75, 7.76, 27.6], [-1.72, 9.44, 27.6], [-1.89, 7.59, 28.7], [-0.0, 1.9, 6.83], [-0.01, 0.0, 8.0], [-5.7, 5.7, 8.0], [-5.7, 3.8, 9.15], [-0.0, 1.9, 11.74], [0.0, 0.0, 12.89], [-5.7, 5.7, 12.89], [-5.7, 3.8, 14.04], [-0.0, 1.9, 16.51], [0.0, 0.0, 17.66], [-5.7, 5.7, 17.66], [-5.7, 3.8, 18.81], [-0.0, 1.9, 21.28], [0.0, 0.0, 22.43], [-5.7, 5.7, 22.43], [-5.7, 3.8, 23.58], [-0.0, 1.89, 26.47], [-7.41, 3.76, 27.58], [-5.66, 5.87, 27.58], [-5.48, 3.8, 28.59], [-0.0, 5.7, 6.83], [-0.01, 3.8, 8.0], [1.89, 5.7, 8.0], [1.89, 3.8, 9.15], [-0.0, 5.7, 11.74], [-0.0, 3.8, 12.89], [1.9, 5.7, 12.89], [1.9, 3.8, 14.04], [-0.0, 5.7, 16.51], [-0.0, 3.8, 17.66], [1.9, 5.7, 17.66], [1.9, 3.8, 18.81], [-0.0, 5.7, 21.28], [-0.0, 3.8, 22.43], [1.9, 5.7, 22.43], [1.9, 3.8, 23.58], [-0.13, 5.66, 26.32], [-0.18, 3.82, 27.59], [1.9, 5.68, 27.12], [1.89, 4.0, 28.6], [-3.8, 1.9, 6.83], [-0.01, 7.6, 8.0], [-1.9, 1.9, 8.0], [1.89, 7.6, 9.15], [-0.0, 9.49, 11.74], [-0.0, 7.59, 12.89], [-1.9, 1.9, 12.89], [1.9, 7.59, 14.04], [-0.0, 9.49, 16.51], [-0.0, 7.59, 17.66], [-1.9, 1.9, 17.66], [1.9, 7.59, 18.81], [-0.0, 9.49, 21.28], [-0.0, 7.59, 22.43], [-1.9, 1.9, 22.43], [1.9, 7.59, 23.58], [0.03, 9.35, 26.32], [-0.04, 7.41, 27.6], [-1.93, 1.71, 27.6], [1.91, 7.36, 28.6], [-0.9, 4.71, 40.87], [-3.75, 3.76, 41.17], [-3.75, 3.76, 37.95], [-0.9, 4.71, 37.86], [-0.9, 4.73, 34.76], [-3.75, 3.77, 34.8], [-3.75, 3.77, 31.61], [-0.87, 4.73, 31.65], [0.99, 8.51, 40.87], [-1.85, 7.56, 41.17], [-1.85, 7.55, 37.95], [1.0, 8.51, 37.86], [0.99, 8.52, 34.77], [-1.85, 7.57, 34.88], [-1.85, 7.57, 31.83], [0.98, 8.56, 31.66], [-4.7, 6.61, 40.87], [0.05, 1.86, 41.17], [0.05, 1.86, 37.95], [-4.7, 6.61, 37.86], [-4.69, 6.61, 34.76], [0.04, 1.87, 34.92], [0.05, 1.87, 31.96], [-4.69, 6.58, 31.65], [-2.8, 10.4, 40.87], [1.94, 5.66, 41.17], [1.95, 5.66, 37.95], [-2.8, 10.41, 37.86], [-2.8, 10.4, 34.76], [1.94, 5.67, 34.8], [1.94, 5.67, 31.61], [-2.85, 10.41, 31.66]], "relaxed_positions_A": [[-3.8, 5.7, 6.83], [-3.8, 3.8, 8.0], [-1.9, 5.7, 8.0], [-1.9, 3.8, 9.15], [-3.8, 5.7, 11.74], [-3.8, 3.8, 12.89], [-1.9, 5.7, 12.89], [-1.9, 3.8, 14.04], [-3.8, 5.7, 16.51], [-3.8, 3.8, 17.66], [-1.9, 5.7, 17.66], [-1.9, 3.8, 18.81], [-3.8, 5.7, 21.28], [-3.8, 3.8, 22.43], [-1.9, 5.7, 22.43], [-1.9, 3.8, 23.58], [-3.81, 5.81, 26.17], [-3.79, 3.79, 27.02], [-2.04, 5.73, 27.43], [-2.08, 3.78, 28.47], [-3.8, 9.5, 6.83], [-3.8, 7.6, 8.0], [-1.9, 9.5, 8.0], [-1.9, 7.6, 9.15], [-3.8, 9.49, 11.74], [-3.8, 7.59, 12.89], [-1.9, 9.49, 12.89], [-1.9, 7.59, 14.04], [-3.8, 9.49, 16.51], [-3.8, 7.59, 17.66], [-1.9, 9.49, 17.66], [-1.9, 7.59, 18.81], [-3.8, 9.49, 21.28], [-3.8, 7.59, 22.43], [-1.9, 9.49, 22.43], [-1.9, 7.59, 23.58], [-3.67, 9.51, 26.17], [-3.75, 7.74, 27.43], [-1.74, 9.45, 27.43], [-1.89, 7.59, 28.56], [-0.0, 1.9, 6.83], [-0.01, 0.0, 8.0], [-5.7, 5.7, 8.0], [-5.7, 3.8, 9.15], [0.0, 1.9, 11.74], [0.0, 0.0, 12.89], [-5.7, 5.7, 12.89], [-5.7, 3.8, 14.04], [0.0, 1.9, 16.51], [0.0, 0.0, 17.66], [-5.7, 5.7, 17.66], [-5.7, 3.8, 18.81], [0.0, 1.9, 21.28], [0.0, 0.0, 22.43], [-5.7, 5.7, 22.43], [-5.7, 3.8, 23.58], [0.0, 1.9, 26.29], [-7.43, 3.76, 27.4], [-5.66, 5.85, 27.41], [-5.51, 3.8, 28.46], [-0.0, 5.7, 6.83], [-0.01, 3.8, 8.0], [1.89, 5.7, 8.0], [1.89, 3.8, 9.15], [0.0, 5.7, 11.74], [0.0, 3.8, 12.89], [1.9, 5.7, 12.89], [1.9, 3.8, 14.04], [0.0, 5.7, 16.51], [0.0, 3.8, 17.66], [1.9, 5.7, 17.66], [1.9, 3.8, 18.81], [0.0, 5.7, 21.28], [0.0, 3.8, 22.43], [1.9, 5.7, 22.43], [1.9, 3.8, 23.58], [-0.11, 5.66, 26.17], [-0.16, 3.82, 27.42], [1.9, 5.68, 27.02], [1.9, 3.98, 28.47], [-3.8, 1.9, 6.83], [-0.01, 7.6, 8.0], [-1.9, 1.9, 8.0], [1.89, 7.6, 9.15], [0.0, 9.49, 11.74], [0.0, 7.59, 12.89], [-1.9, 1.9, 12.89], [1.9, 7.59, 14.04], [0.0, 9.49, 16.51], [0.0, 7.59, 17.66], [-1.9, 1.9, 17.66], [1.9, 7.59, 18.81], [0.0, 9.49, 21.28], [0.0, 7.59, 22.43], [-1.9, 1.9, 22.43], [1.9, 7.59, 23.58], [0.03, 9.37, 26.17], [-0.03, 7.44, 27.43], [-1.92, 1.74, 27.41], [1.92, 7.4, 28.46], [-0.92, 4.72, 40.93], [-3.76, 3.77, 41.23], [-3.76, 3.77, 38.01], [-0.92, 4.72, 37.92], [-0.92, 4.73, 34.81], [-3.76, 3.77, 34.85], [-3.76, 3.78, 31.66], [-0.88, 4.73, 31.64], [0.98, 8.52, 40.93], [-1.87, 7.57, 41.23], [-1.86, 7.57, 38.01], [0.98, 8.52, 37.92], [0.97, 8.52, 34.81], [-1.86, 7.57, 34.88], [-1.87, 7.57, 31.81], [0.97, 8.56, 31.65], [-4.71, 6.62, 40.93], [0.03, 1.87, 41.23], [0.04, 1.87, 38.01], [-4.71, 6.62, 37.92], [-4.7, 6.62, 34.81], [0.03, 1.87, 34.92], [0.03, 1.88, 31.97], [-4.7, 6.58, 31.64], [-2.81, 10.42, 40.93], [1.93, 5.67, 41.23], [1.93, 5.67, 38.01], [-2.81, 10.42, 37.92], [-2.81, 10.41, 34.81], [1.93, 5.67, 34.85], [1.93, 5.67, 31.66], [-2.86, 10.41, 31.65]], "largest_force_eV_per_A": 0.046}, "notes_on_the_results": {"warnings": ["r²SCAN all but closes SnO's gap, so its edges are less sure.", "The Fermi level has reached r²SCAN's own conduction band, whose carriers hold it back, so the barriers are less sure. The edges are read just behind the relaxed atoms.", "A negative barrier's size isn't reliable, since the edges were corrected after the charge had settled, and the k-mesh misses the band's extremum. It means that there is little or no barrier, and that the other is about the gap.", "YSb has few states at its Fermi level, which its faces, strain or doping can therefore move, and it's calculated without spin–orbit coupling."]}, "run_times": ["structure search with the learned potential PET-MAD and D3 (132 atoms): 422 s on 16 vCPUs (AMD EPYC).", "r²SCAN+rVV10 potentials and edges of a bulk crystal in our DFT code (4 atoms): 7 s on 16 vCPUs (Intel Xeon).", "HSE06 band edges of a bulk crystal in our DFT code (4 atoms): 8 s on 16 vCPUs (AMD EPYC).", "r²SCAN+rVV10 relaxation of a slab in our DFT code, 3 runs (32 to 132 atoms): 30 to 165 s each on 16 vCPUs (AMD EPYC, Intel Xeon).", "r²SCAN+rVV10 single point of a slab in our DFT code, 2 runs (100 to 132 atoms): 104 to 352 s each on 60 vCPUs (Intel Xeon).", "r²SCAN+rVV10 single point of a slab in our DFT code (32 atoms): 80 s on 16 vCPUs (Intel Xeon)."]}